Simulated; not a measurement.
{"formula": "SiTe2", "space_group": "P2_1/c", "property": "electric field gradients and quadrupole couplings", "method": {"name": "r²SCAN+rVV10", "program": "dft", "known_error": "In our tests on 74 crystals, 83 quadrupole couplings of various elements lay typically 10% from the measured ones, and within 25% four times in five, though small ones can be far off."}, "notes": ["The gradients are for atoms at rest. Vzz is the tensor's principal value of largest size. A site's number counts its element's sites in the structure's order.", "Spin–orbit coupling is left out, which can move the gradients at and beside Te. In our tests it moved some heavy elements' by next to nothing, and Bi's in Bi₂Se₃ by over half.", "The remaining notes are on the crystal's structure and ground state.", "Without spin–orbit coupling, a narrow gap in r²SCAN+rVV10 of a compound of Sb, Te, Hg or Tl can be too wide as well as too narrow.", "With spin–orbit coupling a gap in r²SCAN+rVV10 is usually too narrow, so it needn't be nearer the real one than the gap without."], "values": {"sites": {"Si": {"Vzz_1e21_V_per_m2": 0.62, "asymmetry": 0.18, "Vzz_axis": "at 72° to its shortest bond (to Te)"}, "Te1": {"Vzz_1e21_V_per_m2": -53.8, "asymmetry": 0.51}, "Te2": {"Vzz_1e21_V_per_m2": -55.5, "asymmetry": 0.51}}}, "structure": {"cell": {"a": 6.697, "b": 9.222, "c": 6.615, "beta": 98.33}, "sites": [["Si", "4e", 0.1218, 0.1346, 0.1179], ["Te", "4e", 0.2521, 0.6063, 0.5048], ["Te", "4e", 0.2538, 0.132, 0.4941]], "relaxed_in": "r²SCAN+rVV10", "starting_structure": "a guess, made by putting other elements into another crystal's structure, and relaxing or resizing it with learned potentials"}, "ground_state": {"method": "r²SCAN+rVV10", "program": "dft", "energy_above_hull_meV_per_atom": 7, "magnetic_order": "none"}, "notes_on_the_results": {"notes": ["By Löwdin's projections, Si's p orbital along the axis of Vzz holds 0.84 electrons, and the two across it 0.83 each on average. These counts move charge from anions to cations, so they compare only between sites with like neighbours, and to about 0.03 electron. In our tests an imbalance of under 0.2 electron followed the gradient poorly.", "The remaining notes are on the crystal's structure and ground state.", "The crystal lies 7 meV per atom above another structure of this formula, one built by analogy with a form of SiS₂, in space group P2_1/c too, whose strongest bonds, judged by their lengths, form a three-dimensional network."]}, "run_times": {"this_property": ["r²SCAN+rVV10 single point with electric field gradients (12 atoms, 96 k-points): 9 s on 16 vCPUs (AMD EPYC).", "r²SCAN+rVV10 single point (12 atoms, 96 k-points): 18 s on 16 vCPUs (AMD EPYC).", "Together these used 7.2 vCPU-minutes."]}}